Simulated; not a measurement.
{"series": "Single impacts of Ar at 25 eV on bare Si(100), with buckled dimers (p(2×2)), after adding 10.2 Cl per nm², along the normal", "what_changes": "the aim", "about": "These values are gathered from the members' own records, and the series may have further members that aren't given here. A pair of members is compared in the methods that have both. The methods disagree on it if two put it in opposite orders, each by more than any stated margin, and it's otherwise too close to tell if one is within that margin. Signs are counted likewise. A percentage is null where the mean size is within the margin. Agreement between methods doesn't show that they're right.", "quantities": [{"quantity": "the share of its energy that the projectile takes away, in %", "methods_and_checks": ["Each value is from one trajectory of a neutral atom into a slab at rest, by Born–Oppenheimer dynamics in VASP in the functional that is named. It hasn't been checked against measurements. The periodic cells are small, which can change what leaves and the damage. Such cells were tested against much larger ones with Ar, on a learned potential. Where either cell lost an atom off its top, both lost as many in about 70%. The counts of broken bonds differed by 28% of their mean. Bonds are judged by distance."], "members": [{"member": "a point 0.1 Å from the highest Si atom", "note": "In r²SCAN: The Ar is reflected, and keeps 1.42 eV (5.7% of its energy). Knocked off the top: SiCl₂. Once relaxed, atoms of the slab that have moved by over 1 Å: 1 Cl (it began 0.6 Å above the host's top). The furthest move is 1.93 Å. Bonds between its remaining atoms that are broken: none. New ones: 1 Si–Cl (2.05 Å).", "r²SCAN": 5.7}, {"member": "a point 0.1 Å from the highest atom, which is Cl", "note": "In r²SCAN: The Ar is reflected, and keeps 0.10 eV (0.4% of its energy). Nothing else leaves within 505 fs. Once relaxed, atoms of the slab that have moved by over 1 Å: 3 Si and 2 Cl (the deepest began 4.3 Å beneath the host's top). The furthest move is 4.39 Å. Bonds between its remaining atoms that are broken: 1 Si–Si and 1 Si–Cl. New ones: 1 Si–Si and 1 Si–Cl (2.05 to 2.49 Å). Its own record lists a doubt.", "r²SCAN": 0.4}, {"member": "a point 0.1 Å from the middle of the widest gap between the top atoms", "note": "In r²SCAN: The Ar is reflected, and keeps 0.60 eV (2.4% of its energy). Nothing else leaves within 462 fs. Once relaxed, atoms of the slab that have moved by over 1 Å: 1 Si and 1 Cl (the deepest began 5.6 Å beneath the host's top). The furthest move is 7.38 Å. Bonds between its remaining atoms that are broken: 1 Si–Cl and 1 Si–Si. New ones: 2 Si–Cl (2.14 to 2.24 Å).", "r²SCAN": 2.4}, {"member": "point 1 of an evenly scattered sequence", "note": "In r²SCAN: The Ar is reflected, and keeps 2.09 eV (8.4% of its energy). Nothing else leaves within 506 fs. Once relaxed, atoms of the slab that have moved by over 1 Å: 3 Cl (the deepest began 3.0 Å beneath the host's top). The furthest move is 3.84 Å. Bonds between its remaining atoms that are broken: 1 Si–Cl. New ones: 2 Si–Cl (2.33 to 2.35 Å).", "r²SCAN": 8.4}, {"member": "point 2 of an evenly scattered sequence", "note": "In r²SCAN: The Ar is reflected, and keeps 2.45 eV (9.8% of its energy). Nothing else leaves within 524 fs. Once relaxed, atoms of the slab that have moved by over 1 Å: 2 Si and 1 Cl (the deepest began 4.3 Å beneath the host's top). The furthest move is 1.49 Å. Bonds between its remaining atoms that are broken: 2 Si–Si. New ones: 2 Si–Si (2.37 to 2.43 Å). Its own record lists a doubt.", "r²SCAN": 9.8}]}, {"quantity": "the projectile's greatest depth beneath the host's highest atom, in Å", "methods_and_checks": ["Each value is from one trajectory of a neutral atom into a slab at rest, by Born–Oppenheimer dynamics in VASP in the functional that is named. It hasn't been checked against measurements."], "members": [{"member": "a point 0.1 Å from the highest Si atom", "r²SCAN": -1.32}, {"member": "a point 0.1 Å from the highest atom, which is Cl", "note": "Its own record lists a doubt.", "r²SCAN": -2.11}, {"member": "a point 0.1 Å from the middle of the widest gap between the top atoms", "r²SCAN": 0.0}, {"member": "point 1 of an evenly scattered sequence", "r²SCAN": 4.12}, {"member": "point 2 of an evenly scattered sequence", "note": "Its own record lists a doubt.", "r²SCAN": 4.5}]}, {"quantity": "the greatest kinetic energy of any of the slab's atoms, in eV", "methods_and_checks": ["Each value is from one trajectory of a neutral atom into a slab at rest, by Born–Oppenheimer dynamics in VASP in the functional that is named. It hasn't been checked against measurements."], "members": [{"member": "a point 0.1 Å from the highest Si atom", "r²SCAN": 5.01}, {"member": "a point 0.1 Å from the highest atom, which is Cl", "note": "Its own record lists a doubt.", "r²SCAN": 21.06}, {"member": "a point 0.1 Å from the middle of the widest gap between the top atoms", "r²SCAN": 13.88}, {"member": "point 1 of an evenly scattered sequence", "r²SCAN": 5.42}, {"member": "point 2 of an evenly scattered sequence", "note": "Its own record lists a doubt.", "r²SCAN": 3.29}]}, {"quantity": "the potential energy at the step with the greatest force on the projectile, in eV", "methods_and_checks": ["Single points in VASP on structures from one r²SCAN trajectory for each member, counted from the slab at rest and the projectile far away. All the methods share those structures, and what an impact leaves is partly chance, so their agreement doesn't make a jump between members a trend. No such energy has been checked against a measurement."], "members": [{"member": "a point 0.1 Å from the highest Si atom", "r²SCAN": 15.33, "r²SCAN+rVV10": 15.19, "PBEsol": 14.39, "RPBE": 15.73}, {"member": "a point 0.1 Å from the highest atom, which is Cl", "note": "Its own record lists a doubt.", "r²SCAN": 12.6, "r²SCAN+rVV10": 12.49, "PBEsol": 11.79, "RPBE": 12.65}, {"member": "a point 0.1 Å from the middle of the widest gap between the top atoms", "r²SCAN": 13.2, "r²SCAN+rVV10": 13.09, "PBEsol": 12.42, "RPBE": 13.28}, {"member": "point 1 of an evenly scattered sequence", "r²SCAN": 7.1, "r²SCAN+rVV10": 6.92, "PBEsol": 6.46, "RPBE": 7.57}, {"member": "point 2 of an evenly scattered sequence", "note": "Its own record lists a doubt.", "r²SCAN": 13.86, "r²SCAN+rVV10": 13.62, "PBEsol": 12.47, "RPBE": 14.35}], "agreement": {"margin": 0.2, "all methods": {"on_each_member's_sign": {"agree": 5, "disagree": 0}, "on_each_pair's_order": {"agree": 9, "disagree": 0, "too_close_to_tell": 1}}, "r²SCAN+rVV10 against r²SCAN": {"on_each_member's_sign": {"agree": 5, "disagree": 0}, "on_each_pair's_order": {"agree": 10, "disagree": 0}, "mean_difference": -0.156, "mean_absolute_difference_as_percent_of_the_mean_size": 1.3, "mean_absolute_difference_in_changes_between_members_as_percent_of_their_mean_size": 1.9}, "PBEsol against r²SCAN": {"on_each_member's_sign": {"agree": 5, "disagree": 0}, "on_each_pair's_order": {"agree": 9, "disagree": 0, "too_close_to_tell": 1}, "mean_difference": -0.912, "mean_absolute_difference_as_percent_of_the_mean_size": 7.3, "mean_absolute_difference_in_changes_between_members_as_percent_of_their_mean_size": 9.4}, "RPBE against r²SCAN": {"on_each_member's_sign": {"agree": 5, "disagree": 0}, "on_each_pair's_order": {"agree": 10, "disagree": 0}, "mean_difference": 0.298, "mean_absolute_difference_as_percent_of_the_mean_size": 2.4, "mean_absolute_difference_in_changes_between_members_as_percent_of_their_mean_size": 7.2}}}, {"quantity": "the lasting energy of the relaxed slab and of all that left it, in eV", "methods_and_checks": ["Single points in VASP on structures from one r²SCAN trajectory for each member, counted from the slab at rest and the projectile far away. All the methods share those structures, and what an impact leaves is partly chance, so their agreement doesn't make a jump between members a trend. No such energy has been checked against a measurement. The periodic cells are small, which can change what leaves and the damage. Such cells were tested against much larger ones with Ar, on a learned potential. Where either cell lost an atom off its top, both lost as many in about 70%. The counts of broken bonds differed by 28% of their mean. Bonds are judged by distance."], "members": [{"member": "a point 0.1 Å from the highest Si atom", "note": "One k-point couples the damage to its periodic images, so each method's value includes +0.02 eV, by which a shifted 2×2 mesh changes r²SCAN's on the same structures.", "r²SCAN": 1.65, "r²SCAN+rVV10": 1.93, "PBEsol": 1.55, "RPBE": 1.02}, {"member": "a point 0.1 Å from the highest atom, which is Cl", "note": "One k-point couples the damage to its periodic images, so each method's value includes +0.16 eV, by which a shifted 2×2 mesh changes r²SCAN's on the same structures. Its own record lists a doubt.", "r²SCAN": 3.94, "r²SCAN+rVV10": 3.85, "PBEsol": 3.36, "RPBE": 3.89}, {"member": "a point 0.1 Å from the middle of the widest gap between the top atoms", "note": "One k-point couples the damage to its periodic images, so each method's value includes +0.21 eV, by which a shifted 2×2 mesh changes r²SCAN's on the same structures.", "r²SCAN": 4.57, "r²SCAN+rVV10": 4.46, "PBEsol": 3.79, "RPBE": 4.49}, {"member": "point 1 of an evenly scattered sequence", "note": "One k-point couples the damage to its periodic images, so each method's value includes +0.04 eV, by which a shifted 2×2 mesh changes r²SCAN's on the same structures.", "r²SCAN": 2.4, "r²SCAN+rVV10": 2.35, "PBEsol": 1.9, "RPBE": 2.35}, {"member": "point 2 of an evenly scattered sequence", "note": "One k-point couples the damage to its periodic images, so each method's value includes +0.14 eV, by which a shifted 2×2 mesh changes r²SCAN's on the same structures. Its own record lists a doubt.", "r²SCAN": 0.93, "r²SCAN+rVV10": 0.91, "PBEsol": 0.78, "RPBE": 1.12}], "agreement": {"margin": 0.3, "all methods": {"on_each_member's_sign": {"agree": 5, "disagree": 0}, "on_each_pair's_order": {"agree": 9, "disagree": 0, "too_close_to_tell": 1}}, "r²SCAN+rVV10 against r²SCAN": {"on_each_member's_sign": {"agree": 5, "disagree": 0}, "on_each_pair's_order": {"agree": 10, "disagree": 0}, "mean_difference": 0.002, "mean_absolute_difference_as_percent_of_the_mean_size": 4.1, "mean_absolute_difference_in_changes_between_members_as_percent_of_their_mean_size": 8.9}, "PBEsol against r²SCAN": {"on_each_member's_sign": {"agree": 5, "disagree": 0}, "on_each_pair's_order": {"agree": 10, "disagree": 0}, "mean_difference": -0.422, "mean_absolute_difference_as_percent_of_the_mean_size": 15.6, "mean_absolute_difference_in_changes_between_members_as_percent_of_their_mean_size": 18.7}, "RPBE against r²SCAN": {"on_each_member's_sign": {"agree": 5, "disagree": 0}, "on_each_pair's_order": {"agree": 9, "disagree": 0, "too_close_to_tell": 1}, "mean_difference": -0.124, "mean_absolute_difference_as_percent_of_the_mean_size": 7.4, "mean_absolute_difference_in_changes_between_members_as_percent_of_their_mean_size": 17.5}}}]}